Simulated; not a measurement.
{"series": "MoSSe (Se–Mo–S from the bottom) on MoSSe (S–Mo–Se from the bottom), parallel", "what_changes": "the vertical field", "about": "These values are gathered from the members' own records, and the series may have further members that aren't given here. A pair of members is compared in the methods that have both. The methods disagree on it if two put it in opposite orders, each by more than any stated margin, and it's otherwise too close to tell if one is within that margin. Signs are counted likewise. A percentage is null where the mean size is within the margin. Agreement between methods doesn't show that they're right.", "quantities": [{"quantity": "the gap in the first hollow (AbA BcB), in eV", "methods_and_checks": ["Plane-wave PAW DFT in VASP, for free-standing layers with static nuclei, each in its method's own structure. Any values in HSE06 or the RPA are instead single points on the r²SCAN+rVV10 structures. Each layer's type of structure is assumed, and it may never have been made in that form. A stacking's letters are its planes' sites from the bottom, with capitals for the anions and a space between layers. A step is the electrostatic potential in the vacuum above less that below. The response to a field wasn't checked against measurements. The atoms are held."], "members": [{"member": "−2 V/nm", "r²SCAN+rVV10": 1.359, "LDA": 1.272, "HSE06": 1.759}, {"member": "−1 V/nm", "r²SCAN+rVV10": 1.432, "LDA": 1.28}, {"member": "−0.4 V/nm", "r²SCAN+rVV10": 1.455, "LDA": 1.28}, {"member": "0 V/nm", "r²SCAN+rVV10": 1.452, "LDA": 1.276, "HSE06": 1.867}, {"member": "+0.4 V/nm", "r²SCAN+rVV10": 1.433, "LDA": 1.271}, {"member": "+1 V/nm", "r²SCAN+rVV10": 1.391, "LDA": 1.26}, {"member": "+2 V/nm", "r²SCAN+rVV10": 1.31, "LDA": 1.234, "HSE06": 1.713}], "agreement": {"margin": 0.003, "all methods": {"on_each_member's_sign": {"agree": 7, "disagree": 0}, "on_each_pair's_order": {"agree": 15, "too_close_to_tell": 4}}, "LDA against r²SCAN+rVV10": {"on_each_member's_sign": {"agree": 7, "disagree": 0}, "on_each_pair's_order": {"agree": 15, "too_close_to_tell": 4}, "mean_difference": -0.137, "mean_absolute_difference_as_percent_of_the_mean_size": 9.8, "mean_absolute_difference_in_changes_between_members_as_percent_of_their_mean_size": 76.5}, "HSE06 against r²SCAN+rVV10": {"on_each_member's_sign": {"agree": 3, "disagree": 0}, "on_each_pair's_order": {"agree": 3, "disagree": 0}, "mean_difference": 0.406, "mean_absolute_difference_as_percent_of_the_mean_size": 29.6, "mean_absolute_difference_in_changes_between_members_as_percent_of_their_mean_size": 10.6}}}, {"quantity": "the energy of the bridge over the first hollow (AbA BcB), in meV per cell"}]}